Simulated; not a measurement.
{"series": "Ordered monolayers: R = butyl; bare Ag(111); 5.56 molecules per nm²", "what_changes": "the head", "about": "These values are gathered from the members' own records, and the series may have further members that aren't given here. A pair of members is compared in the methods that have both. The methods disagree on it if two put it in opposite orders, each by more than any stated margin, and it's otherwise too close to tell if one is within that margin. Signs are counted likewise. A percentage is null where the mean size is within the margin. Agreement between methods doesn't show that they're right.", "quantities": [{"quantity": "the energy of the equation, per molecule, in eV", "methods_and_checks": ["Plane-wave PAW DFT in VASP 6.6.1, at 0 K with no vibrations. rev-vdW-DF2 relaxed the structures, and r²SCAN+rVV10, optB88-vdW and BEEF-vdW are single points on those. These calculations missed our marks against measured monolayers, as their changes of work function are off by 69 to 87%, mostly too negative, and their energies are unchecked. A second, harder search of 55 random layers found a packing over 0.1 eV lower for 3 of them, by up to 0.3 eV (16%). It moved their changes of work function, which depend strongly on the packing, by about 0.14 eV (12%) on average, and by up to 1.6 eV."], "members": [{"member": "R–COOH → RCOO* + ½ H₂", "rev-vdW-DF2": -0.54, "r²SCAN+rVV10": -0.78, "optB88-vdW": -0.81, "BEEF-vdW": -0.2}, {"member": "R–C≡CH → RCC* + ½ H₂", "rev-vdW-DF2": -0.33, "r²SCAN+rVV10": -0.47, "optB88-vdW": -0.45, "BEEF-vdW": 0.06}, {"member": "R–NH₂ → RNH₂*", "note": "Not every molecule has a bond to the face, going by distances.", "rev-vdW-DF2": -0.81, "r²SCAN+rVV10": -0.89, "optB88-vdW": -0.99, "BEEF-vdW": -0.55}, {"member": "R–OH → RO* + ½ H₂", "rev-vdW-DF2": 0.01, "r²SCAN+rVV10": -0.16, "optB88-vdW": -0.19, "BEEF-vdW": 0.39}, {"member": "R–SH → RS* + ½ H₂", "rev-vdW-DF2": -0.92, "r²SCAN+rVV10": -1.05, "optB88-vdW": -1.06, "BEEF-vdW": -0.51}], "agreement": {"margin": 0.1, "all methods": {"on_each_member's_sign": {"agree": 3, "disagree": 1, "too_close_to_tell": 1}, "on_each_pair's_order": {"agree": 9, "disagree": 0, "too_close_to_tell": 1}}, "r²SCAN+rVV10 against rev-vdW-DF2": {"on_each_member's_sign": {"agree": 4, "disagree": 0, "too_close_to_tell": 1}, "on_each_pair's_order": {"agree": 10, "disagree": 0}, "mean_difference": -0.152, "mean_absolute_difference_as_percent_of_the_mean_size": 29.1, "mean_absolute_difference_in_changes_between_members_as_percent_of_their_mean_size": 15.4}, "optB88-vdW against rev-vdW-DF2": {"on_each_member's_sign": {"agree": 4, "disagree": 0, "too_close_to_tell": 1}, "on_each_pair's_order": {"agree": 9, "disagree": 0, "too_close_to_tell": 1}, "mean_difference": -0.182, "mean_absolute_difference_as_percent_of_the_mean_size": 34.9, "mean_absolute_difference_in_changes_between_members_as_percent_of_their_mean_size": 15.4}, "BEEF-vdW against rev-vdW-DF2": {"on_each_member's_sign": {"agree": 3, "disagree": 0, "too_close_to_tell": 2}, "on_each_pair's_order": {"agree": 9, "disagree": 0, "too_close_to_tell": 1}, "mean_difference": 0.356, "mean_absolute_difference_as_percent_of_the_mean_size": 68.2, "mean_absolute_difference_in_changes_between_members_as_percent_of_their_mean_size": 15.0}}}, {"quantity": "the change of work function, in eV", "methods_and_checks": ["Plane-wave PAW DFT in VASP 6.6.1, at 0 K with no vibrations. rev-vdW-DF2 relaxed the structures, and r²SCAN+rVV10, optB88-vdW and BEEF-vdW are single points on those. These calculations missed our marks against measured monolayers, as their changes of work function are off by 69 to 87%, mostly too negative, and their energies are unchecked. A second, harder search of 55 random layers found a packing over 0.1 eV lower for 3 of them, by up to 0.3 eV (16%). It moved their changes of work function, which depend strongly on the packing, by about 0.14 eV (12%) on average, and by up to 1.6 eV."], "members": [{"member": "R–COOH → RCOO* + ½ H₂", "rev-vdW-DF2": -0.34, "r²SCAN+rVV10": -0.21, "optB88-vdW": -0.29, "BEEF-vdW": -0.06}, {"member": "R–C≡CH → RCC* + ½ H₂", "rev-vdW-DF2": -1.76, "r²SCAN+rVV10": -1.75, "optB88-vdW": -1.7, "BEEF-vdW": -1.54}, {"member": "R–NH₂ → RNH₂*", "note": "Not every molecule has a bond to the face, going by distances.", "rev-vdW-DF2": -1.84, "r²SCAN+rVV10": -1.83, "optB88-vdW": -1.84, "BEEF-vdW": -1.73}, {"member": "R–OH → RO* + ½ H₂", "rev-vdW-DF2": -0.71, "r²SCAN+rVV10": -0.58, "optB88-vdW": -0.68, "BEEF-vdW": -0.47}, {"member": "R–SH → RS* + ½ H₂", "rev-vdW-DF2": -0.96, "r²SCAN+rVV10": -0.86, "optB88-vdW": -0.91, "BEEF-vdW": -0.7}], "agreement": {"margin": 0.3, "all methods": {"on_each_member's_sign": {"agree": 4, "disagree": 0, "too_close_to_tell": 1}, "on_each_pair's_order": {"agree": 8, "disagree": 0, "too_close_to_tell": 2}}, "r²SCAN+rVV10 against rev-vdW-DF2": {"on_each_member's_sign": {"agree": 4, "disagree": 0, "too_close_to_tell": 1}, "on_each_pair's_order": {"agree": 8, "disagree": 0, "too_close_to_tell": 2}, "mean_difference": 0.076, "mean_absolute_difference_as_percent_of_the_mean_size": 6.8, "mean_absolute_difference_in_changes_between_members_as_percent_of_their_mean_size": 8.9}, "optB88-vdW against rev-vdW-DF2": {"on_each_member's_sign": {"agree": 4, "disagree": 0, "too_close_to_tell": 1}, "on_each_pair's_order": {"agree": 8, "disagree": 0, "too_close_to_tell": 2}, "mean_difference": 0.038, "mean_absolute_difference_as_percent_of_the_mean_size": 3.4, "mean_absolute_difference_in_changes_between_members_as_percent_of_their_mean_size": 3.5}, "BEEF-vdW against rev-vdW-DF2": {"on_each_member's_sign": {"agree": 4, "disagree": 0, "too_close_to_tell": 1}, "on_each_pair's_order": {"agree": 8, "disagree": 0, "too_close_to_tell": 2}, "mean_difference": 0.222, "mean_absolute_difference_as_percent_of_the_mean_size": 19.8, "mean_absolute_difference_in_changes_between_members_as_percent_of_their_mean_size": 9.4}}}]}